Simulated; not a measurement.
{"series": "Guests at the Σ9 (221)[1-10] symmetric tilt boundary of Cu (fcc)", "what_changes": "the guest", "about": "These values are gathered from the members' own records, and the series may have further members that aren't given here. A pair of members is compared in the methods that have both. The methods disagree on it if two put it in opposite orders, each by more than any stated margin, and it's otherwise too close to tell if one is within that margin. Signs are counted likewise. A percentage is null where the mean size is within the margin. Agreement between methods doesn't show that they're right.", "quantities": [{"quantity": "segregation energy, in eV: the guest's lowest form at the boundary less its lowest in the bulk, so negative where it's bound", "methods_and_checks": [{"for": ["H", "B", "C", "N", "O", "F", "Mg", "Al", "Si", "P", "S", "Cl", "Sc", "Ti", "Ni", "Zn", "Ga", "Ge", "Se", "Y", "Zr", "Mo", "Ru", "Pd", "Ag", "In", "Sb", "Te", "Hf", "Ta", "W", "Au", "Pb", "Bi"], "about": "r²SCAN relaxations, from a learned potential's search, with the other methods as single points on those structures, scaled to their own lattices. They're at 0 K, with one guest in a small periodic cell. In our tests on 14 cases in metals, twice the area moved the lowest segregation energy by 0.04 eV on average (6% of the mean size, and at most 0.20 eV), and the change in the work of separation by 0.05 eV on average (5% of the mean size, and at most 0.39 eV). Harder searches on other potentials found a form over 0.05 eV lower, in the bulk or at the boundary, in none of 40 random cases, and on the faces in 1 of 40. This sort missed its lab check, of segregation energies in metals. Differences between guests' enthalpies in one metal were off by 0.43 eV, or 139% of their measured size. The median of three of our higher-energy boundaries stood for a polycrystal. Ours is the lowest site's energy at 0 K, while a measurement is made hot, and averages over many sites."}, {"for": ["Mn", "Co"], "about": "r²SCAN relaxations, from a learned potential's search, with the other methods as single points on those structures, scaled to their own lattices. They're at 0 K, with one guest in a small periodic cell. In our tests on 14 cases in metals, twice the area moved the lowest segregation energy by 0.04 eV on average (6% of the mean size, and at most 0.20 eV), and the change in the work of separation by 0.05 eV on average (5% of the mean size, and at most 0.39 eV). Harder searches on other potentials found a form over 0.05 eV lower, in the bulk or at the boundary, in none of 40 random cases, and on the faces in 1 of 40. This sort missed its lab check, of segregation energies in metals. Differences between guests' enthalpies in one metal were off by 0.43 eV, or 139% of their measured size. The median of three of our higher-energy boundaries stood for a polycrystal. Ours is the lowest site's energy at 0 K, while a measurement is made hot, and averages over many sites."}], "members": [{"member": "H", "r²SCAN": -0.2, "PBEsol": -0.18, "RPBE": -0.15}, {"member": "B", "r²SCAN": -1.36, "PBEsol": -1.43, "RPBE": -1.06}, {"member": "C", "r²SCAN": -0.7, "PBEsol": -0.75, "RPBE": -0.42}, {"member": "N", "r²SCAN": -0.58, "PBEsol": -0.61, "RPBE": -0.39}, {"member": "O", "r²SCAN": -0.91, "PBEsol": -0.98, "RPBE": -0.76}, {"member": "F", "r²SCAN": -0.73, "PBEsol": -0.71, "RPBE": -0.62}, {"member": "Mg", "r²SCAN": -0.33, "PBEsol": -0.36, "RPBE": -0.27}, {"member": "Al", "r²SCAN": -0.02, "PBEsol": -0.05, "RPBE": -0.01}, {"member": "Si", "r²SCAN": -0.22, "PBEsol": -0.23, "RPBE": -0.2}, {"member": "P", "r²SCAN": -0.61, "PBEsol": -0.58, "RPBE": -0.51}, {"member": "S", "r²SCAN": -0.75, "PBEsol": -0.69, "RPBE": -0.6}, {"member": "Cl", "r²SCAN": -0.78, "PBEsol": -0.7, "RPBE": -0.64}, {"member": "Sc", "r²SCAN": -0.62, "PBEsol": -0.62, "RPBE": -0.51}, {"member": "Ti", "r²SCAN": -0.23, "PBEsol": -0.24, "RPBE": -0.16}, {"member": "Mn", "r²SCAN": -0.11, "PBEsol": -0.04, "RPBE": -0.04}, {"member": "Co", "r²SCAN": 0.0, "PBEsol": 0.0, "RPBE": 0.0}, {"member": "Ni", "r²SCAN": 0.0, "PBEsol": 0.0, "RPBE": 0.0}, {"member": "Zn", "r²SCAN": -0.05, "PBEsol": -0.06, "RPBE": -0.05}, {"member": "Ga", "r²SCAN": -0.1, "PBEsol": -0.11, "RPBE": -0.08}, {"member": "Ge", "r²SCAN": -0.25, "PBEsol": -0.24, "RPBE": -0.19}, {"member": "Se", "r²SCAN": -0.64, "PBEsol": -0.56, "RPBE": -0.49}, {"member": "Y", "r²SCAN": -1.32, "PBEsol": -1.29, "RPBE": -1.13}, {"member": "Zr", "r²SCAN": -0.75, "PBEsol": -0.74, "RPBE": -0.58}, {"member": "Mo", "note": "In RPBE, at the boundary, there's no value. Another form or spin state lies over 0.05 eV below r²SCAN's lowest there, in that method.", "r²SCAN": -0.2, "PBEsol": -0.2}, {"member": "Ru", "r²SCAN": 0.02, "PBEsol": 0.01, "RPBE": 0.03}, {"member": "Pd", "r²SCAN": -0.11, "PBEsol": -0.09, "RPBE": -0.07}, {"member": "Ag", "r²SCAN": -0.24, "PBEsol": -0.22, "RPBE": -0.19}, {"member": "In", "r²SCAN": -0.33, "PBEsol": -0.36, "RPBE": -0.27}, {"member": "Sb", "r²SCAN": -0.39, "PBEsol": -0.38, "RPBE": -0.29}, {"member": "Te", "r²SCAN": -0.57, "PBEsol": -0.49, "RPBE": -0.44}, {"member": "Hf", "r²SCAN": -0.59, "PBEsol": -0.6, "RPBE": -0.46}, {"member": "Ta", "r²SCAN": -0.31, "PBEsol": -0.32, "RPBE": -0.18}, {"member": "W", "r²SCAN": -0.18, "PBEsol": -0.19, "RPBE": -0.14}, {"member": "Au", "r²SCAN": -0.23, "PBEsol": -0.22, "RPBE": -0.17}, {"member": "Pb", "r²SCAN": -0.54, "PBEsol": -0.58, "RPBE": -0.48}, {"member": "Bi", "r²SCAN": -0.64, "PBEsol": -0.69, "RPBE": -0.55}], "agreement": {"margin": 0.05, "PBEsol against r²SCAN": {"on_each_member's_sign": {"agree": 30, "disagree": 0, "too_close_to_tell": 6}, "on_each_pair's_order": {"agree": 538, "disagree": 0, "too_close_to_tell": 92}, "mean_difference": 0.00194, "mean_absolute_difference_as_percent_of_the_mean_size": 6.6, "mean_absolute_difference_in_changes_between_members_as_percent_of_their_mean_size": 11.2}, "RPBE against r²SCAN": {"on_each_member's_sign": {"agree": 29, "disagree": 0, "too_close_to_tell": 6}, "on_each_pair's_order": {"agree": 500, "disagree": 5, "too_close_to_tell": 90}, "mean_difference": 0.0943, "mean_absolute_difference_as_percent_of_the_mean_size": 21.4, "mean_absolute_difference_in_changes_between_members_as_percent_of_their_mean_size": 21.0}}}, {"quantity": "change in the ideal work of separation, in eV for each guest, when the boundary is parted into two free faces, with the guest in its lowest form on or just under either face", "methods_and_checks": [{"for": ["H", "B", "C", "N", "O", "F", "Mg", "Al", "Si", "P", "S", "Cl", "Sc", "Ti", "Ni", "Zn", "Ga", "Ge", "Se", "Y", "Zr", "Mo", "Ru", "Pd", "Ag", "In", "Sb", "Te", "Hf", "Ta", "W", "Au", "Pb", "Bi"], "about": "r²SCAN relaxations, from a learned potential's search, with the other methods as single points on those structures, scaled to their own lattices. They're at 0 K, with one guest in a small periodic cell. In our tests on 14 cases in metals, twice the area moved the lowest segregation energy by 0.04 eV on average (6% of the mean size, and at most 0.20 eV), and the change in the work of separation by 0.05 eV on average (5% of the mean size, and at most 0.39 eV). Harder searches on other potentials found a form over 0.05 eV lower, in the bulk or at the boundary, in none of 40 random cases, and on the faces in 1 of 40. This sort passed its lab check, of the sign of a guest's effect on cohesion in metals. Most of those measurements are loose, and the size of the change is unchecked."}, {"for": ["Mn", "Co"], "about": "r²SCAN relaxations, from a learned potential's search, with the other methods as single points on those structures, scaled to their own lattices. They're at 0 K, with one guest in a small periodic cell. In our tests on 14 cases in metals, twice the area moved the lowest segregation energy by 0.04 eV on average (6% of the mean size, and at most 0.20 eV), and the change in the work of separation by 0.05 eV on average (5% of the mean size, and at most 0.39 eV). Harder searches on other potentials found a form over 0.05 eV lower, in the bulk or at the boundary, in none of 40 random cases, and on the faces in 1 of 40. This sort passed its lab check, of the sign of a guest's effect on cohesion in metals. Most of those measurements are loose, and the size of the change is unchecked."}], "members": [{"member": "H", "r²SCAN": -0.61, "PBEsol": -0.53, "RPBE": -0.53}, {"member": "B", "r²SCAN": 0.69, "PBEsol": 0.76, "RPBE": 0.72}, {"member": "C", "r²SCAN": 0.23, "PBEsol": 0.29, "RPBE": 0.15}, {"member": "N", "r²SCAN": -0.37, "PBEsol": -0.36, "RPBE": -0.39}, {"member": "O", "r²SCAN": -1.23, "PBEsol": -1.3, "RPBE": -1.31}, {"member": "F", "r²SCAN": -1.99, "PBEsol": -2.11, "RPBE": -1.95}, {"member": "Mg", "r²SCAN": -0.43, "PBEsol": -0.46, "RPBE": -0.16}, {"member": "Al", "r²SCAN": -0.13, "PBEsol": -0.12, "RPBE": -0.02}, {"member": "Si", "r²SCAN": -0.2, "PBEsol": -0.13, "RPBE": -0.05}, {"member": "P", "r²SCAN": -0.75, "PBEsol": -0.64, "RPBE": -0.59}, {"member": "S", "r²SCAN": -1.76, "PBEsol": -1.61, "RPBE": -1.55}, {"member": "Cl", "r²SCAN": -3.31, "PBEsol": -3.14, "RPBE": -3.1}, {"member": "Sc", "r²SCAN": -0.04, "PBEsol": -0.03, "RPBE": 0.16}, {"member": "Ti", "r²SCAN": -0.04, "PBEsol": -0.02, "RPBE": -0.08}, {"member": "Mn", "r²SCAN": -0.05, "PBEsol": 0.08, "RPBE": 0.08}, {"member": "Co", "r²SCAN": 0.0, "PBEsol": 0.07, "RPBE": 0.04}, {"member": "Ni", "r²SCAN": 0.03, "PBEsol": 0.03, "RPBE": 0.03}, {"member": "Zn", "r²SCAN": -0.23, "PBEsol": -0.24, "RPBE": -0.19}, {"member": "Ga", "r²SCAN": -0.37, "PBEsol": -0.36, "RPBE": -0.27}, {"member": "Ge", "r²SCAN": -0.65, "PBEsol": -0.6, "RPBE": -0.49}, {"member": "Se", "r²SCAN": -2.06, "PBEsol": -1.87, "RPBE": -1.74}, {"member": "Y", "r²SCAN": -0.64, "PBEsol": -0.59, "RPBE": -0.21}, {"member": "Zr", "r²SCAN": 0.27, "PBEsol": 0.31, "RPBE": 0.47}, {"member": "Mo", "note": "In RPBE, at the boundary, there's no value. Another form or spin state lies over 0.05 eV below r²SCAN's lowest there, in that method.", "r²SCAN": 0.01, "PBEsol": 0.02}, {"member": "Ru", "r²SCAN": 0.05, "PBEsol": 0.06, "RPBE": 0.06}, {"member": "Pd", "r²SCAN": -0.03, "PBEsol": -0.01, "RPBE": -0.02}, {"member": "Ag", "r²SCAN": -0.52, "PBEsol": -0.47, "RPBE": -0.48}, {"member": "In", "r²SCAN": -0.95, "PBEsol": -0.9, "RPBE": -0.78}, {"member": "Sb", "r²SCAN": -1.85, "PBEsol": -1.68, "RPBE": -1.46}, {"member": "Te", "r²SCAN": -2.65, "PBEsol": -2.4, "RPBE": -2.17}, {"member": "Hf", "r²SCAN": 0.22, "PBEsol": 0.24, "RPBE": 0.12}, {"member": "Ta", "r²SCAN": -0.02, "PBEsol": 0.01, "RPBE": -0.1}, {"member": "W", "r²SCAN": -0.02, "PBEsol": 0.0, "RPBE": -0.02}, {"member": "Au", "r²SCAN": -0.45, "PBEsol": -0.38, "RPBE": -0.4}, {"member": "Pb", "r²SCAN": -2.04, "PBEsol": -1.91, "RPBE": -1.7}, {"member": "Bi", "r²SCAN": -2.49, "PBEsol": -2.27, "RPBE": -1.96}], "agreement": {"margin": 0.05, "PBEsol against r²SCAN": {"on_each_member's_sign": {"agree": 26, "disagree": 0, "too_close_to_tell": 10}, "on_each_pair's_order": {"agree": 572, "disagree": 2, "too_close_to_tell": 56}, "mean_difference": 0.0589, "mean_absolute_difference_as_percent_of_the_mean_size": 9.4, "mean_absolute_difference_in_changes_between_members_as_percent_of_their_mean_size": 8.3}, "RPBE against r²SCAN": {"on_each_member's_sign": {"agree": 24, "disagree": 0, "too_close_to_tell": 11}, "on_each_pair's_order": {"agree": 525, "disagree": 12, "too_close_to_tell": 58}, "mean_difference": 0.129, "mean_absolute_difference_as_percent_of_the_mean_size": 19.4, "mean_absolute_difference_in_changes_between_members_as_percent_of_their_mean_size": 17.7}}}]}